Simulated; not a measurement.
{"formula": "Cs2Cu2CrS4", "space_group": "P4_2/mcm", "property": "orbital make-up of the electronic states", "method": {"name": "r²SCAN, with Löwdin's projections of the states", "program": "our DFT code", "known_error": "In our tests on 61 crystals, our DFT code and VASP agreed within 0.05 eV on a centre and 1 point on a share nine times in ten, but another choice of orbitals often changes a share by 10 to 60% of itself, and typically moves a centre by 0.1 eV, or by 0.3 for an early metal's d and 0.7 for a metal's p."}, "notes": ["Our DFT code projects the states on free atoms' orbitals, made orthogonal by Löwdin's method, and our own script averages over energy, so counts and shares are approximate.", "A shell's centre is the mean energy of the middle 80% of its filled states, over all its element's atoms, and its marks are the means around their 10% and 90% points. Its count includes its share of the bonds, so a formally empty shell has one too.", "Energies are from the valence-band top, and states are counted down to −12 eV, or −17 for Cs 5p, Cr 3d and S 3p. A shell may have gaps between its marks, so its centre is a mean and needn't be a level. Weight in a distant band can pull a mark far out, and the centre too.", "The shares of the highest filled and the lowest empty state are means over any states that are degenerate with them. Those within 0.3 eV can differ, since a flatter band nearby can outweigh that state.", "The rest of the states lies in shells that aren't named, such as most elements' outer s, or in no orbital, as between the atoms. Most metals' empty p shells aren't projected on, so their neighbours' counts and shares take in part of that weight.", "The empty d shell of Cs isn't projected on, so the other atoms' shares take in part of that weight.", "These states are calculated without spin–orbit coupling, which would split Cs 5p.", "The remaining notes are on the crystal's structure and ground state.", "r²SCAN can choose the wrong magnetic order, or give one to a crystal that really has none."], "caution": "The crystal's structure or ground state is in some doubt; see the notes after the results.", "structure": {"cell": {"a": 5.69, "c": 13.614}, "sites": [["Cs", "4i", 0.2623, 0.2623, 0], ["Cu", "4e", 0, 0.5, 0.25], ["Cr", "2b", 0, 0, 0.25], ["S", "8o", 0.2309, 0.2309, 0.3376]], "relaxed_in": "r²SCAN", "starting_structure": "a guess, made by putting other elements into another crystal's structure, and relaxing or resizing it with learned potentials"}, "values": {"filled_shells": {"Cs 5p": {"electrons_per_atom": 6.0, "centre_eV": -9.28, "lower_mark_eV": -9.8, "upper_mark_eV": -8.8}, "Cu 3d": {"electrons_per_atom": 9.7, "centre_eV": -2.33, "lower_mark_eV": -4.1, "upper_mark_eV": -1.0}, "Cr 3d": {"electrons_per_atom": 4.9, "centre_eV": -2.95, "lower_mark_eV": -6.4, "upper_mark_eV": -0.7}, "S 3p": {"electrons_per_atom": 4.9, "centre_eV": -3.59, "lower_mark_eV": -5.2, "upper_mark_eV": -1.0}}, "shares_within_0.3_eV_of_the_valence_band_top_percent": {"S 3p": 44, "Cr 3d": 29, "Cu 3d": 23, "the rest": 4}, "shares_within_0.3_eV_of_the_conduction_band_bottom_percent": {"Cr 3d": 44, "S 3p": 33, "Cu 3d": 6, "the rest": 17}, "shares_of_the_highest_filled_state_percent": {"S 3p": 47, "Cr 3d": 29, "Cu 3d": 22, "the rest": 2}, "shares_of_the_lowest_empty_state_percent": {"Cr 3d": 43, "S 3p": 26, "Cu 3d": 3, "the rest": 28}, "other_spins_edge_below_the_valence_band_top_eV": 0.51, "other_spins_edge_above_the_conduction_band_bottom_eV": 0.7, "top_and_bottom_have_opposite_spins": false}, "ground_state": {"method": "r²SCAN", "program": "our DFT code", "energy_above_hull_meV_per_atom": 0, "magnetic_order": "ferromagnetic", "kind_of_order_is_decided_in_this_method": false}, "notes_on_the_results": {"notes": ["The highest energy at which Cs 5p holds most of the states is −8.72 eV, and the next band begins 2.45 eV above that.", "The remaining notes are on the crystal's structure and ground state.", "The magnetic order is undecided, since the lowest states are too close to rank with confidence.", "The gap depends on the order: in r²SCAN and on the same k-points, another state, with opposed spins and no net moment, has a gap that is 0.15 eV wider.", "Without a U, the gap in r²SCAN of a compound with moments on an open d shell can be several times too narrow."]}, "run_times": {"this_property": ["Our DFT code, r²SCAN single point with density of states (18 atoms, 75 k-points, 400-point k-mesh for the density of states, spin-polarised): 89 s on 16 vCPUs (Intel Xeon)."]}}